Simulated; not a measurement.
{"material": "I4/mmm Ca₄P₂O(110) on Pnma Sb₂Se₃(100)", "family": "junctions of semiconductors and insulators", "design": {"substrate": "Sb2Se3", "film": "Ca4P2O", "fit": 1}, "method": "One abrupt interface between two stoichiometric slabs in vacuum, at 0 K, with the film strained to the substrate. Indices are on the axes of each space group's standard setting. Each crystal was relaxed beforehand in r²SCAN+rVV10 in VASP. The learned potential PET-MAD ranked its faces and endings, and with D3 chose the arrangement, and but for magnetic metals and some other magnets set the film's thinning and inner displacements and each slab's far face, which DFT holds as they are. r²SCAN+rVV10 in our DFT code (PAW, 480 eV, dipole correction) relaxed up to 6 Å on each side of the interface, and the same atoms of each slab alone, for up to three pairs of endings. The values are those of the pair with the highest work of separation less the cost of its two cuts, which is the potential's less what the bare slabs gain in DFT. Band edges are those of the unstrained bulk crystals in HSE06, plus any spin–orbit shift from r²SCAN in VASP, lined up by the atoms' potentials in each slab's middle, and followed to the interface along any field there.", "check_against_measurements": {"summary": "The valence offsets were compared with published measurements on 103 pairs, whatever face was measured, and the conduction offsets on 40, many of them derived from measured gaps. They were 0.91 and 0.93 eV off (root mean square). Half of the valence offsets were within 0.38 eV, but 19 missed by over 1 eV, and the worst by 3.9 eV. Sorted afterwards, those with a face that is said to be made neutral by a partly filled plane, or with a warning of a field, did no better than predicting no change, and those with a gap of over 6 eV were about 1.2 eV off. The work and the dipole are unchecked. About a fifth of the library was added after this comparison: most of its magnets, ordered alloys and semimetals, every crystal of over 24 atoms, and those with Pr, Nd or a noble gas.", "properties": {"valence offset": {"bar": "missed, with a mean error in a change of 0.92 eV, against a bar of 0.35 and 1.76 for predicting no change", "least_change_taken_as_resolved": "0.95 eV"}, "conduction offset": {"bar": "missed, with a mean error in a change of 0.70 eV, against a bar of 0.35 and 1.42 for predicting no change", "least_change_taken_as_resolved": "0.95 eV"}}}, "known_limit": "Our DFT code often warns that a k-mesh, which is shifted off Γ, lacks the crystal's symmetry. For 107 bulk crystals with that warning, the HSE06 gaps were within 0.1 eV of VASP's. Its effect on the slabs is untested.", "warnings": ["Nothing tests how far the two crystals would react in time, or whether this interface could be grown. Other faces, endings or oxygen contents can give very different values."], "caution": "Some of these results are doubtful; see the notes after them.", "substrate": {"formula": "Sb2Se3", "space_group": "Pnma", "lattice_lengths_A": [11.993, 3.991, 11.636], "face": "(100)", "cells_in_the_ending": 1, "outer_planes_before_relaxing": "Se, SbSe at 0.9 Å, SbSe at 2.0 Å, SbSe at 3.0 Å", "on_the_relaxed_bare_face": "each element's outermost atom lies at a depth of 0.0 Å for Se and 0.9 Å for Sb", "hse06_gap_eV": 1.34, "r2scan_rvv10_gap_without_spin_orbit_coupling_eV": 1.12, "spin_orbit_coupling_included": true, "bare_ionisation_energy_eV": 5.47, "bare_electron_affinity_eV": 4.13}, "film": {"formula": "Ca4P2O", "space_group": "I4/mmm", "lattice_lengths_A": [4.483, 4.483, 15.008], "face": "(110)", "cells_in_the_ending": 1, "outer_planes_before_relaxing": "Ca, Ca₂P₂O at 1.6 Å (the cut goes through a plane of Ca₂, and leaves it partly filled, with Ca)", "on_the_relaxed_bare_face": "each element's outermost atom lies at a depth of 0.0 Å for Ca, 1.2 Å for O and 1.4 Å for P", "note": "The lattice lengths are the unstrained crystal's, and the bare levels the strained film's.", "hse06_gap_eV": 2.04, "r2scan_rvv10_gap_without_spin_orbit_coupling_eV": 1.58, "spin_orbit_coupling_included": false, "bare_ionisation_energy_eV": 2.59, "bare_electron_affinity_eV": 0.55}, "fit": "2 cells of Ca₄P₂O(110) on 2 of Sb₂Se₃(100), with [1-11] along [010], in 92.9 Å² and 164 atoms; the film is strained by +2.6% and −4.8% in the plane and +1.0% along its normal", "values": {"valence_offset_eV": 0.82, "conduction_offset_eV": 1.51, "work_of_separation_J_per_m2": 0.66, "shortest_distance_across_A": 2.5, "interface_dipole_eV": -2.07, "alignment": "staggered (type II), with the lower conduction edge in Sb₂Se₃ and the higher valence edge in Ca₄P₂O"}, "standard_errors": {}, "definitions": {"valence_offset_eV": "The film's valence edge less the substrate's.", "conduction_offset_eV": "The film's conduction edge less the substrate's.", "work_of_separation_J_per_m2": "The energy to part the interface into two relaxed slabs, with the film still strained.", "shortest_distance_across_A": "The shortest distance between an atom of the substrate and one of the film.", "interface_dipole_eV": "How far joining raises the film's levels against the substrate's, from where a common vacuum level puts them."}, "search": ["the learned potential PET-MAD, with D3's dispersion, relaxed 32 placings, and has a work of separation of 0.73 J/m² for this one", "Sb₂Se₃ ends, before relaxing and in one cell of its face, in Se, SbSe at 0.9 Å, SbSe at 2.0 Å, SbSe at 3.0 Å", "Ca₄P₂O ends, before relaxing and in one cell of its face, in Ca, Ca₂P₂O at 1.6 Å (the cut goes through a plane of Ca₂, and leaves it partly filled, with Ca)"], "other_endings": [], "bonding": "shortest distance across 2.50 Å (P–Sb, the film's atom first); contacts within 1.17 times their covalent radii and 0.7 Å of both atoms' shortest: P–Sb 1.1 per nm² at 2.50 Å, Ca–Se 6.5 per nm² at 2.88–3.07 Å, Ca–Sb 1.1 per nm² at 3.62 Å", "structure": {"cell_A": [[-7.983, 0.0, 0.0], [-3.991, -11.636, 0.0], [0.0, 0.0, 57.6]], "symbols": "Se Sb Se Se Sb Sb Se Se Sb Se Se Sb Se Se Sb Sb Se Se Sb Se Se Sb Se Se Sb Sb Se Se Sb Se Se Sb Se Se Sb Sb Se Se Sb Se Se Sb Se Se Sb Sb Se Se Sb Se Se Sb Se Se Sb Sb Se Se Sb Se Se Sb Se Se Sb Sb Se Se Sb Se Se Sb Se Se Sb Sb Se Se Sb Se Ca Ca Ca P P O Ca Ca Ca Ca P P O Ca Ca Ca Ca P P O Ca Ca Ca Ca P P O Ca Ca Ca Ca P P O Ca Ca Ca Ca P P O Ca Ca Ca Ca P P O Ca Ca Ca Ca P P O Ca Ca Ca Ca P P O Ca Ca Ca Ca P P O Ca Ca Ca Ca P P O Ca Ca Ca Ca P P O Ca", "substrate_atoms": 80, "positions_from_the_learned_potential_A": [[-6.99, -9.42, 7.25], [-5.0, -11.11, 8.13], [-5.0, -6.36, 8.07], [-6.99, -1.55, 9.25], [-6.99, -7.59, 9.32], [-4.99, -3.76, 10.23], [-4.99, -10.14, 10.5], [-6.99, -5.22, 11.33], [-6.99, -0.42, 11.58], [-4.99, -2.25, 12.4], [-6.99, -8.07, 13.36], [-4.99, -6.26, 14.14], [-4.99, -11.0, 14.35], [-6.99, -4.33, 15.24], [-6.99, -9.64, 15.52], [-4.99, -2.0, 16.24], [-4.99, -7.3, 16.52], [-6.99, -0.63, 17.41], [-6.99, -5.38, 17.62], [-4.99, -3.57, 18.4], [-6.99, -9.39, 19.35], [-4.99, -11.2, 20.13], [-4.99, -6.45, 20.35], [-6.99, -1.49, 21.23], [-6.99, -7.81, 21.52], [-4.99, -3.82, 22.23], [-4.99, -10.15, 22.52], [-6.99, -5.18, 23.4], [-6.99, -0.44, 23.62], [-4.99, -2.25, 24.4], [-6.77, -7.93, 25.36], [-4.71, -6.27, 26.08], [-4.79, -10.97, 26.35], [-6.81, -4.13, 27.35], [-6.74, -9.53, 27.44], [-4.73, -1.39, 27.99], [-4.82, -7.3, 28.57], [-6.71, -0.6, 29.5], [-6.98, -5.35, 30.47], [-4.81, -3.77, 30.41], [-10.98, -9.42, 7.25], [-8.99, -11.11, 8.13], [-8.99, -6.36, 8.07], [-2.99, -1.55, 9.25], [-3.0, -7.59, 9.32], [-8.99, -3.76, 10.23], [-8.98, -10.14, 10.5], [-3.0, -5.22, 11.33], [-3.0, -0.42, 11.58], [-1.0, -2.25, 12.4], [-2.99, -8.07, 13.36], [-8.98, -6.26, 14.14], [-8.98, -11.0, 14.35], [-2.99, -4.33, 15.24], [-10.98, -9.64, 15.52], [-1.0, -2.0, 16.24], [-8.98, -7.3, 16.52], [-2.99, -0.63, 17.41], [-2.99, -5.38, 17.62], [-8.98, -3.57, 18.4], [-10.98, -9.39, 19.35], [-8.98, -11.2, 20.13], [-8.98, -6.45, 20.35], [-2.99, -1.49, 21.23], [-2.99, -7.81, 21.52], [-8.98, -3.82, 22.23], [-8.98, -10.15, 22.52], [-2.99, -5.18, 23.4], [-2.99, -0.44, 23.62], [-1.0, -2.25, 24.4], [-2.79, -7.95, 25.37], [-8.58, -5.83, 26.39], [-8.81, -10.86, 26.3], [-2.76, -4.3, 27.36], [-10.89, -9.43, 27.51], [-8.52, -2.07, 28.16], [-8.79, -7.44, 28.61], [-2.85, -0.35, 29.39], [-2.98, -5.56, 29.61], [-8.86, -3.44, 30.43], [-7.98, -10.56, 50.35], [-5.71, -1.83, 48.84], [-4.93, -11.52, 48.81], [-8.29, -3.01, 48.89], [-10.31, -10.39, 48.86], [-3.34, -0.64, 49.15], [-2.8, -2.35, 47.7], [-7.82, -11.08, 47.31], [-10.76, -10.46, 45.83], [-7.94, -2.7, 45.83], [-1.4, -0.06, 45.81], [-5.27, -1.55, 45.84], [-8.33, -9.48, 45.88], [-7.84, -10.95, 44.28], [-2.85, -2.22, 44.28], [-5.77, -1.75, 42.68], [-4.91, -11.42, 42.68], [-8.4, -2.91, 42.68], [-10.27, -10.26, 42.68], [-3.35, -0.77, 42.68], [-2.85, -2.22, 41.08], [-7.84, -10.95, 41.08], [-10.76, -10.47, 39.48], [-7.91, -2.7, 39.48], [-1.42, -0.0, 39.48], [-5.28, -1.53, 39.48], [-8.34, -9.5, 39.48], [-7.84, -10.95, 37.88], [-2.85, -2.22, 37.88], [-5.82, -1.77, 36.35], [-4.94, -11.42, 36.31], [-8.38, -3.01, 36.37], [-10.26, -10.24, 36.36], [-3.26, -0.71, 36.33], [-2.83, -2.34, 34.89], [-7.82, -11.08, 34.52], [-10.72, -10.69, 33.28], [-7.98, -2.66, 33.22], [-1.32, -0.08, 33.37], [-5.38, -1.63, 33.54], [-8.29, -9.4, 32.99], [-3.11, -1.84, 31.81], [-1.99, -4.75, 50.35], [-3.72, -7.65, 48.84], [-6.93, -5.7, 48.81], [-6.29, -8.83, 48.89], [-4.33, -4.57, 48.86], [-9.33, -6.46, 49.15], [-8.79, -8.17, 47.7], [-1.83, -5.27, 47.31], [-4.77, -4.64, 45.83], [-5.94, -8.52, 45.83], [-7.38, -5.88, 45.81], [-3.27, -7.37, 45.84], [-2.34, -3.66, 45.88], [-1.85, -5.13, 44.28], [-8.84, -8.04, 44.28], [-3.78, -7.56, 42.68], [-6.91, -5.61, 42.68], [-6.41, -8.73, 42.68], [-4.28, -4.44, 42.68], [-9.33, -6.59, 42.68], [-8.83, -8.04, 41.08], [-1.85, -5.13, 41.08], [-4.77, -4.66, 39.48], [-5.91, -8.51, 39.48], [-7.4, -5.82, 39.48], [-3.28, -7.35, 39.48], [-2.35, -3.68, 39.48], [-1.85, -5.13, 37.88], [-8.84, -8.04, 37.88], [-3.8, -7.57, 36.28], [-6.93, -5.62, 36.4], [-6.4, -8.73, 36.31], [-4.28, -4.5, 36.37], [-9.22, -6.55, 36.24], [-8.85, -8.19, 34.77], [-9.78, -5.27, 34.43], [-4.63, -4.62, 33.26], [-5.94, -8.78, 33.18], [-7.3, -5.92, 32.96], [-3.34, -7.52, 33.26], [-2.47, -3.61, 33.17], [-9.11, -7.94, 31.57]], "relaxed_positions_A": [[-6.99, -9.42, 7.25], [-5.0, -11.11, 8.13], [-5.0, -6.36, 8.07], [-6.99, -1.55, 9.25], [-6.99, -7.59, 9.32], [-4.99, -3.76, 10.23], [-4.99, -10.14, 10.5], [-6.99, -5.22, 11.33], [-6.99, -0.42, 11.58], [-4.99, -2.25, 12.4], [-6.99, -8.07, 13.36], [-4.99, -6.26, 14.14], [-4.99, -11.0, 14.35], [-6.99, -4.33, 15.24], [-6.99, -9.64, 15.52], [-4.99, -2.0, 16.24], [-4.99, -7.3, 16.52], [-6.99, -0.63, 17.41], [-6.99, -5.38, 17.62], [-4.99, -3.57, 18.4], [-6.99, -9.39, 19.35], [-4.99, -11.2, 20.13], [-4.99, -6.45, 20.35], [-6.99, -1.49, 21.23], [-6.99, -7.81, 21.52], [-4.99, -3.82, 22.23], [-4.99, -10.15, 22.52], [-6.99, -5.18, 23.4], [-6.99, -0.44, 23.62], [-4.99, -2.25, 24.4], [-6.75, -7.94, 25.33], [-4.67, -6.3, 26.1], [-4.77, -10.99, 26.28], [-6.81, -4.14, 27.35], [-6.73, -9.55, 27.39], [-4.72, -1.41, 27.99], [-4.81, -7.33, 28.55], [-6.71, -0.61, 29.46], [-7.02, -5.35, 30.53], [-4.83, -3.77, 30.46], [-10.98, -9.42, 7.25], [-8.99, -11.11, 8.13], [-8.99, -6.36, 8.07], [-2.99, -1.55, 9.25], [-3.0, -7.59, 9.32], [-8.99, -3.76, 10.23], [-8.98, -10.14, 10.5], [-3.0, -5.22, 11.33], [-3.0, -0.42, 11.58], [-1.0, -2.25, 12.4], [-2.99, -8.07, 13.36], [-8.98, -6.26, 14.14], [-8.98, -11.0, 14.35], [-2.99, -4.33, 15.24], [-10.98, -9.64, 15.52], [-1.0, -2.0, 16.24], [-8.98, -7.3, 16.52], [-2.99, -0.63, 17.41], [-2.99, -5.38, 17.62], [-8.98, -3.57, 18.4], [-10.98, -9.39, 19.35], [-8.98, -11.2, 20.13], [-8.98, -6.45, 20.35], [-2.99, -1.49, 21.23], [-2.99, -7.81, 21.52], [-8.98, -3.82, 22.23], [-8.98, -10.15, 22.52], [-2.99, -5.18, 23.4], [-2.99, -0.44, 23.62], [-1.0, -2.25, 24.4], [-2.77, -7.98, 25.34], [-8.59, -5.87, 26.44], [-8.79, -10.89, 26.26], [-2.76, -4.34, 27.38], [-10.86, -9.47, 27.49], [-8.53, -2.12, 28.16], [-8.76, -7.51, 28.58], [-2.83, -0.37, 29.37], [-3.02, -5.54, 29.68], [-8.86, -3.4, 30.46], [-8.0, -10.55, 50.38], [-5.73, -1.81, 48.87], [-4.95, -11.5, 48.84], [-8.31, -2.99, 48.93], [-10.33, -10.37, 48.9], [-3.36, -0.63, 49.18], [-2.82, -2.33, 47.74], [-7.84, -11.07, 47.35], [-10.78, -10.44, 45.86], [-7.96, -2.69, 45.87], [-1.42, -0.04, 45.85], [-5.29, -1.53, 45.88], [-8.35, -9.46, 45.92], [-7.86, -10.93, 44.32], [-2.87, -2.2, 44.32], [-5.79, -1.73, 42.72], [-4.93, -11.4, 42.72], [-8.42, -2.89, 42.72], [-10.29, -10.24, 42.72], [-3.37, -0.75, 42.72], [-2.87, -2.2, 41.12], [-7.86, -10.93, 41.12], [-10.78, -10.45, 39.52], [-7.93, -2.68, 39.52], [-1.44, 0.02, 39.52], [-5.3, -1.52, 39.51], [-8.36, -9.48, 39.52], [-7.86, -10.93, 37.91], [-2.87, -2.2, 37.91], [-5.83, -1.75, 36.39], [-4.97, -11.4, 36.35], [-8.41, -3.0, 36.38], [-10.27, -10.21, 36.36], [-3.29, -0.7, 36.35], [-2.84, -2.31, 34.91], [-7.84, -11.06, 34.55], [-10.75, -10.66, 33.37], [-8.0, -2.62, 33.31], [-1.35, -0.06, 33.39], [-5.38, -1.61, 33.53], [-8.29, -9.37, 33.03], [-3.1, -1.82, 31.84], [-2.01, -4.73, 50.38], [-3.74, -7.63, 48.87], [-6.95, -5.68, 48.84], [-6.31, -8.81, 48.93], [-4.35, -4.55, 48.9], [-9.35, -6.44, 49.18], [-8.81, -8.15, 47.74], [-1.85, -5.25, 47.35], [-4.79, -4.62, 45.86], [-5.96, -8.5, 45.87], [-7.41, -5.86, 45.85], [-3.3, -7.35, 45.88], [-2.36, -3.64, 45.92], [-1.87, -5.11, 44.32], [-8.86, -8.02, 44.32], [-3.8, -7.55, 42.72], [-6.93, -5.59, 42.72], [-6.43, -8.71, 42.72], [-4.3, -4.42, 42.72], [-9.35, -6.57, 42.72], [-8.86, -8.02, 41.12], [-1.87, -5.11, 41.12], [-4.79, -4.64, 39.52], [-5.93, -8.5, 39.52], [-7.42, -5.8, 39.52], [-3.3, -7.33, 39.51], [-2.37, -3.66, 39.52], [-1.87, -5.11, 37.91], [-8.86, -8.02, 37.91], [-3.83, -7.55, 36.32], [-6.95, -5.6, 36.5], [-6.43, -8.72, 36.32], [-4.28, -4.48, 36.37], [-9.22, -6.52, 36.26], [-8.88, -8.18, 34.81], [-9.78, -5.23, 34.47], [-4.65, -4.57, 33.33], [-5.95, -8.76, 33.26], [-7.31, -5.92, 32.94], [-3.34, -7.48, 33.25], [-2.46, -3.57, 33.19], [-9.11, -7.96, 31.58]], "largest_force_eV_per_A": 0.035}, "notes_on_the_results": {"warnings": ["Ca₄P₂O's bare levels, and so the dipole, are those of its partly filled plane, and may be far from a real surface's. So may the line-up, where the crystals hardly bond.", "The crystals have begun to react or mix, and the values include that. These atoms have lost at least half of their shortest bonds to their own crystal, and are bonded to the other: 1 Sb of Sb₂Se₃ (from Se to P)."]}, "run_times": ["structure search with the learned potential PET-MAD and D3 (164 atoms): 574 s on 16 vCPUs (AMD EPYC).", "r²SCAN+rVV10 potentials and edges of a bulk crystal in our DFT code, 2 runs (7 to 20 atoms): 5 to 27 s each on 16 vCPUs (AMD EPYC).", "HSE06 band edges of a bulk crystal in our DFT code, 2 runs (7 to 20 atoms): 6 to 43 s each on 16 vCPUs (AMD EPYC).", "r²SCAN+rVV10 relaxation of a slab in our DFT code, 3 runs (80 to 164 atoms): 102 to 1,154 s each on 16 vCPUs (AMD EPYC, Intel Xeon).", "r²SCAN+rVV10 single point of a slab in our DFT code, 3 runs (80 to 164 atoms): 57 to 805 s each on 16 vCPUs (AMD EPYC)."]}